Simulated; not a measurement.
{"material": "I4/mmm Ca₄P₂O(101) on Fm-3m Mg₂Sn(111)", "family": "junctions of semiconductors and insulators", "design": {"substrate": "Mg2Sn", "film": "Ca4P2O", "fit": 1}, "method": "One abrupt interface between two stoichiometric slabs in vacuum, at 0 K, with the film strained to the substrate. Indices are on the axes of each space group's standard setting. Each crystal was relaxed beforehand in r²SCAN+rVV10 in VASP. The learned potential PET-MAD ranked its faces and endings, and with D3 chose the arrangement, and but for magnetic metals and some other magnets set the film's thinning and inner displacements and each slab's far face, which DFT holds as they are. r²SCAN+rVV10 in our DFT code (PAW, 480 eV, dipole correction) relaxed up to 6 Å on each side of the interface, and the same atoms of each slab alone, for up to three pairs of endings. The values are those of the pair with the highest work of separation less the cost of its two cuts, which is the potential's less what the bare slabs gain in DFT. Band edges are those of the unstrained bulk crystals in HSE06, plus any spin–orbit shift from r²SCAN in VASP, lined up by the atoms' potentials in each slab's middle, and followed to the interface along any field there.", "check_against_measurements": {"summary": "The valence offsets were compared with published measurements on 103 pairs, whatever face was measured, and the conduction offsets on 40, many of them derived from measured gaps. They were 0.91 and 0.93 eV off (root mean square). Half of the valence offsets were within 0.38 eV, but 19 missed by over 1 eV, and the worst by 3.9 eV. Sorted afterwards, those with a face that is said to be made neutral by a partly filled plane, or with a warning of a field, did no better than predicting no change, and those with a gap of over 6 eV were about 1.2 eV off. The work and the dipole are unchecked. About a fifth of the library was added after this comparison: most of its magnets, ordered alloys and semimetals, every crystal of over 24 atoms, and those with Pr, Nd or a noble gas.", "properties": {"valence offset": {"bar": "missed, with a mean error in a change of 0.92 eV, against a bar of 0.35 and 1.76 for predicting no change", "least_change_taken_as_resolved": "0.95 eV"}, "conduction offset": {"bar": "missed, with a mean error in a change of 0.70 eV, against a bar of 0.35 and 1.42 for predicting no change", "least_change_taken_as_resolved": "0.95 eV"}}}, "known_limit": "Our DFT code often warns that a k-mesh, which is shifted off Γ, lacks the crystal's symmetry. For 107 bulk crystals with that warning, the HSE06 gaps were within 0.1 eV of VASP's. Its effect on the slabs is untested.", "warnings": ["Nothing tests how far the two crystals would react in time, or whether this interface could be grown. Other faces, endings or oxygen contents can give very different values."], "caution": "Some of these results are doubtful; see the notes after them.", "substrate": {"formula": "Mg2Sn", "space_group": "Fm-3m", "lattice_lengths_A": [6.737, 6.737, 6.737], "face": "(111)", "cells_in_the_ending": 1, "outer_planes_before_relaxing": "Mg, Sn at 1.0 Å, Mg at 1.9 Å", "on_the_relaxed_bare_face": "each element's outermost atom lies at a depth of 0.0 Å for Mg and 0.6 Å for Sn", "hse06_gap_eV": 0.04, "r2scan_rvv10_gap_without_spin_orbit_coupling_eV": 0.2, "spin_orbit_coupling_included": true, "bare_ionisation_energy_eV": 3.21, "bare_electron_affinity_eV": 3.17}, "film": {"formula": "Ca4P2O", "space_group": "I4/mmm", "lattice_lengths_A": [4.483, 4.483, 15.008], "face": "(101)", "cells_in_the_ending": 1, "outer_planes_before_relaxing": "Ca, P at 0.8 Å, Ca at 1.4 Å, P at 2.0 Å", "on_the_relaxed_bare_face": "each element's outermost atom lies at a depth of 0.0 Å for Ca, 0.6 Å for P and 3.0 Å for O", "note": "The lattice lengths are the unstrained crystal's, and the bare levels the strained film's.", "hse06_gap_eV": 2.04, "r2scan_rvv10_gap_without_spin_orbit_coupling_eV": 1.58, "spin_orbit_coupling_included": false, "bare_ionisation_energy_eV": 3.17, "bare_electron_affinity_eV": 1.14}, "fit": "4 cells of Ca₄P₂O(101) on 7 of Mg₂Sn(111), with [11-1] along [1-21], in 137.6 Å² and 266 atoms; the film is strained by +2.5% and −4.4% in the plane and +0.3% along its normal", "values": {"valence_offset_eV": -1.19, "conduction_offset_eV": 0.8, "work_of_separation_J_per_m2": 1.09, "shortest_distance_across_A": 2.38, "interface_dipole_eV": -1.23, "alignment": "straddling (type I), with the lower conduction edge in Mg₂Sn and the higher valence edge in Mg₂Sn"}, "standard_errors": {}, "definitions": {"valence_offset_eV": "The film's valence edge less the substrate's.", "conduction_offset_eV": "The film's conduction edge less the substrate's.", "work_of_separation_J_per_m2": "The energy to part the interface into two relaxed slabs, with the film still strained.", "shortest_distance_across_A": "The shortest distance between an atom of the substrate and one of the film.", "interface_dipole_eV": "How far joining raises the film's levels against the substrate's, from where a common vacuum level puts them."}, "search": ["the learned potential PET-MAD, with D3's dispersion, relaxed 32 placings of 2 pairs of endings, and has a work of separation of 1.15 J/m² for this one", "Mg₂Sn ends, before relaxing and in one cell of its face, in Mg, Sn at 1.0 Å, Mg at 1.9 Å", "Ca₄P₂O ends, before relaxing and in one cell of its face, in Ca, P at 0.8 Å, Ca at 1.4 Å, P at 2.0 Å"], "other_endings": ["in the same DFT with Ca₄P₂O ending in CaO, Ca at 0.7 Å, P at 1.6 Å, Ca at 2.1 Å, which ranks 0.12 J/m² behind: valence offset −1.52 eV, conduction offset +0.47 eV, dipole −2.15 eV and work of separation 0.96 J/m², with a bare ionisation energy of 2.58 eV for Ca₄P₂O and O–Mg nearest across (its joined cell's furthest atom, of Mg, moved 1.97 Å; less sure, for a rearranged joined cell and the start of a reaction or of mixing)"], "bonding": "shortest distance across 2.38 Å (P–Mg, the film's atom first); contacts within 1.17 times their covalent radii and 0.7 Å of both atoms' shortest: P–Mg 4.4 per nm² at 2.38–2.84 Å, Ca–Mg 6.5 per nm² at 3.03–3.64 Å, Ca–Sn 5.1 per nm² at 3.24–3.60 Å", "structure": {"cell_A": [[0.0, 8.252, 0.0], [-16.674, -4.126, 0.0], [0.0, 0.0, 57.6]], "symbols": "Mg Sn Mg Mg Sn Mg Mg Sn Mg Mg Sn Mg Mg Sn Mg Mg Sn Mg Mg Sn Mg Mg Sn Mg Mg Sn Mg Mg Sn Mg Mg Sn Mg Mg Sn Mg Mg Sn Mg Mg Sn Mg Mg Sn Mg Mg Sn Mg Mg Sn Mg Mg Sn Mg Mg Sn Mg Mg Sn Mg Mg Sn Mg Mg Sn Mg Mg Sn Mg Mg Sn Mg Mg Sn Mg Mg Sn Mg Mg Sn Mg Mg Sn Mg Mg Sn Mg Mg Sn Mg Mg Sn Mg Mg Sn Mg Mg Sn Mg Mg Sn Mg Mg Sn Mg Mg Sn Mg Mg Sn Mg Mg Sn Mg Mg Sn Mg Mg Sn Mg Mg Sn Mg Mg Sn Mg Ca O Ca P Ca P Ca Ca O Ca P Ca P Ca Ca O Ca P Ca P Ca Ca O Ca P Ca P Ca Ca O Ca P Ca P Ca Ca O Ca P Ca P Ca Ca O Ca P Ca P Ca Ca O Ca P Ca P Ca Ca O Ca P Ca P Ca Ca O Ca P Ca P Ca Ca O Ca P Ca P Ca Ca O Ca P Ca P Ca Ca O Ca P Ca P Ca Ca O Ca P Ca P Ca Ca O Ca P Ca P Ca Ca O Ca P Ca P Ca Ca O Ca P Ca P Ca Ca O Ca P Ca P Ca Ca O Ca P Ca P Ca Ca O Ca P Ca P Ca", "substrate_atoms": 126, "positions_from_the_learned_potential_A": [[-14.29, -0.0, 7.11], [-11.91, 1.37, 7.76], [-14.29, 2.75, 8.85], [-11.91, 1.37, 10.73], [-14.29, 2.75, 11.74], [-14.29, -0.0, 12.71], [-14.29, 2.75, 14.65], [-14.29, -0.0, 15.63], [-11.91, 1.38, 16.6], [-14.29, -0.0, 18.54], [-11.91, 1.38, 19.52], [-14.29, 2.75, 20.49], [-11.91, 1.38, 22.43], [-14.29, 2.75, 23.41], [-14.3, -0.02, 24.42], [-14.24, 2.72, 26.27], [-14.26, -0.04, 27.37], [-11.82, 1.25, 28.33], [-9.53, -0.0, 7.11], [-7.15, 1.37, 7.76], [-9.53, 2.75, 8.85], [-7.14, 1.37, 10.73], [-9.53, 2.75, 11.74], [-9.53, -0.0, 12.71], [-9.53, 2.75, 14.65], [-9.53, -0.0, 15.63], [-7.15, 1.38, 16.6], [-9.53, -0.0, 18.54], [-7.15, 1.38, 19.52], [-9.53, 2.75, 20.49], [-7.15, 1.38, 22.43], [-9.53, 2.75, 23.41], [-9.51, -0.1, 24.41], [-9.43, 2.4, 26.32], [-9.53, -0.25, 27.31], [-7.14, 0.84, 28.41], [-11.91, 4.13, 7.11], [-9.53, 5.5, 7.76], [-11.91, -1.38, 8.85], [-9.53, 5.5, 10.73], [-11.91, -1.38, 11.74], [-11.91, 4.13, 12.71], [-11.91, -1.38, 14.65], [-11.91, 4.13, 15.63], [-9.53, 5.5, 16.6], [-11.91, 4.13, 18.54], [-9.53, 5.5, 19.52], [-11.91, -1.38, 20.49], [-9.53, 5.5, 22.43], [-11.91, -1.38, 23.41], [-11.89, 4.11, 24.46], [-12.04, -1.39, 26.26], [-12.03, 4.05, 27.48], [-9.54, 5.27, 27.09], [-4.76, -0.0, 7.11], [-2.38, 1.37, 7.76], [-4.76, 2.75, 8.85], [-2.38, 1.37, 10.73], [-4.76, 2.75, 11.74], [-4.76, -0.0, 12.71], [-4.76, 2.75, 14.65], [-4.76, -0.0, 15.63], [-2.38, 1.38, 16.6], [-4.76, -0.0, 18.54], [-2.38, 1.38, 19.52], [-4.76, 2.75, 20.49], [-2.38, 1.38, 22.43], [-4.76, 2.75, 23.41], [-4.79, 0.08, 24.41], [-4.69, 2.9, 26.38], [-4.63, 0.17, 27.31], [-2.44, 1.83, 28.46], [-7.14, 4.13, 7.11], [-4.76, 5.5, 7.76], [-7.14, -1.38, 8.85], [-4.76, 5.5, 10.73], [-7.15, -1.38, 11.74], [-7.15, 4.13, 12.71], [-7.15, -1.38, 14.65], [-7.15, 4.13, 15.63], [-4.76, 5.5, 16.6], [-7.15, 4.13, 18.54], [-4.76, 5.5, 19.52], [-7.15, -1.38, 20.49], [-4.76, 5.5, 22.43], [-7.15, -1.38, 23.41], [-7.16, 4.08, 24.49], [-6.82, -1.56, 26.4], [-7.15, 3.88, 27.5], [-2.67, 6.92, 28.74], [-16.67, 4.13, 7.11], [-14.29, -2.75, 7.76], [-16.67, -1.38, 8.85], [-14.29, -2.75, 10.73], [0.0, 2.75, 11.74], [0.0, 0.0, 12.71], [0.0, 2.75, 14.65], [0.0, 0.0, 15.63], [-14.29, -2.75, 16.6], [0.0, 0.0, 18.54], [-14.29, -2.75, 19.52], [0.0, 2.75, 20.49], [-14.29, -2.75, 22.43], [-0.0, 2.75, 23.41], [-16.66, -4.07, 24.42], [-16.67, -1.2, 26.31], [-0.21, 0.21, 27.42], [-14.46, -2.84, 28.4], [-2.38, 4.13, 7.11], [-0.0, 5.5, 7.76], [-2.38, 6.87, 8.85], [-16.67, 1.37, 10.73], [-2.38, 6.88, 11.74], [-2.38, 4.13, 12.71], [-2.38, 6.88, 14.65], [-2.38, 4.13, 15.63], [-0.0, 5.5, 16.6], [-2.38, 4.13, 18.54], [0.0, 5.5, 19.52], [-2.38, 6.88, 20.49], [0.0, 5.5, 22.43], [-2.38, 6.88, 23.41], [-2.37, 4.14, 24.43], [-2.41, 6.98, 26.06], [-2.23, 4.41, 27.35], [-16.27, 1.78, 28.36], [-4.06, 3.72, 50.49], [-2.15, 2.53, 50.34], [-2.64, 0.61, 49.23], [-3.45, 6.08, 48.71], [-1.83, 3.71, 48.31], [-4.46, 2.16, 47.61], [-1.05, 6.65, 46.79], [-3.79, 4.71, 46.08], [-1.72, 4.13, 46.07], [-2.35, 1.74, 45.34], [-3.11, 7.31, 44.54], [-1.53, 4.85, 43.94], [-4.12, 3.42, 43.34], [-0.7, 7.95, 42.54], [-3.44, 6.0, 41.79], [-1.36, 5.48, 41.79], [-2.01, 3.01, 41.03], [-2.77, 0.32, 40.23], [-1.19, 6.11, 39.63], [-3.78, 4.69, 39.03], [-0.36, 0.97, 38.23], [-3.1, 7.26, 37.48], [-1.02, 6.75, 37.48], [-1.67, 4.28, 36.73], [-2.42, 1.59, 35.92], [-0.85, 7.38, 35.32], [-3.43, 5.87, 34.82], [-4.31, 3.14, 33.92], [-2.74, 0.24, 33.19], [-0.58, 0.01, 33.21], [-1.42, 5.2, 32.58], [-2.24, 2.54, 31.23], [-0.51, 0.09, 30.87], [-3.18, 6.78, 31.06], [-4.22, 4.38, 29.99], [-8.23, 4.75, 50.49], [-6.32, 3.57, 50.34], [-6.81, 1.64, 49.23], [-7.62, -1.14, 48.71], [-6.0, 4.75, 48.31], [-8.63, 3.19, 47.61], [-5.22, -0.57, 46.79], [-7.96, 5.74, 46.08], [-5.89, 5.16, 46.07], [-6.52, 2.77, 45.34], [-7.28, 0.09, 44.54], [-5.7, 5.88, 43.94], [-8.29, 4.45, 43.34], [-4.87, 0.73, 42.54], [-7.61, -1.22, 41.79], [-5.53, 6.51, 41.79], [-6.18, 4.04, 41.03], [-6.93, 1.35, 40.23], [-5.36, -1.11, 39.63], [-7.94, 5.72, 39.03], [-4.53, 2.0, 38.23], [-7.27, 0.04, 37.48], [-5.18, -0.47, 37.48], [-5.84, 5.31, 36.73], [-6.59, 2.62, 35.92], [-5.01, 0.16, 35.32], [-7.62, -1.3, 34.81], [-8.4, 4.23, 33.92], [-6.93, 1.36, 33.16], [-4.83, 0.8, 33.17], [-5.54, 6.5, 32.73], [-6.31, 3.85, 31.81], [-4.74, 0.96, 30.82], [-7.34, -0.08, 30.78], [-7.94, 5.57, 30.14], [-12.4, -2.47, 50.49], [-10.48, 4.6, 50.34], [-10.98, 2.68, 49.23], [-11.79, -0.11, 48.71], [-10.17, -2.47, 48.31], [-12.8, 4.22, 47.61], [-9.38, 0.46, 46.79], [-12.13, -1.48, 46.08], [-10.06, -2.06, 46.07], [-10.69, 3.81, 45.34], [-11.44, 1.12, 44.54], [-9.87, -1.34, 43.94], [-12.45, -2.77, 43.34], [-9.04, 1.76, 42.54], [-11.78, -0.19, 41.79], [-9.69, -0.71, 41.79], [-10.35, 5.07, 41.03], [-11.1, 2.38, 40.23], [-9.52, -0.07, 39.63], [-12.11, -1.5, 39.03], [-8.7, 3.03, 38.23], [-11.44, 1.07, 37.48], [-9.35, 0.56, 37.48], [-10.01, -1.91, 36.73], [-10.76, 3.65, 35.92], [-9.18, 1.19, 35.32], [-11.81, -0.28, 34.76], [-12.49, -3.04, 33.87], [-11.12, 2.34, 33.19], [-9.04, 1.83, 33.15], [-9.67, -0.64, 32.62], [-10.35, 4.88, 31.69], [-8.98, 2.32, 30.82], [-11.54, 0.87, 30.82], [-11.81, -1.72, 29.86], [-16.57, -1.44, 50.49], [-14.65, -2.62, 50.34], [-15.15, 3.71, 49.23], [-15.96, 0.92, 48.71], [-14.34, -1.44, 48.31], [-0.29, 1.13, 47.61], [-13.55, 1.49, 46.79], [-16.29, -0.45, 46.08], [-14.23, -1.03, 46.07], [-14.86, -3.41, 45.34], [-15.61, 2.15, 44.54], [-14.03, -0.31, 43.94], [-16.62, -1.74, 43.34], [-13.21, 2.79, 42.54], [-15.95, 0.84, 41.79], [-13.86, 0.32, 41.79], [-14.52, -2.15, 41.03], [-15.27, 3.42, 40.23], [-13.69, 0.96, 39.63], [-16.28, -0.47, 39.03], [-12.87, 4.06, 38.23], [-15.61, 2.11, 37.48], [-13.52, 1.59, 37.48], [-14.17, -0.88, 36.73], [-14.93, -3.57, 35.92], [-13.35, 2.22, 35.32], [-15.95, 0.72, 34.75], [-0.0, 2.07, 34.03], [-15.29, 3.25, 33.15], [-13.16, 3.05, 33.16], [-13.85, 0.18, 32.45], [-14.53, -2.49, 31.19], [-13.04, 3.29, 30.81], [-15.78, 1.71, 30.84], [-16.47, -0.82, 29.92]], "relaxed_positions_A": [[-14.29, -0.0, 7.11], [-11.91, 1.37, 7.76], [-14.29, 2.75, 8.85], [-11.91, 1.37, 10.73], [-14.29, 2.75, 11.74], [-14.29, 0.0, 12.71], [-14.29, 2.75, 14.65], [-14.29, 0.0, 15.63], [-11.91, 1.38, 16.6], [-14.29, 0.0, 18.54], [-11.91, 1.38, 19.52], [-14.29, 2.75, 20.49], [-11.91, 1.38, 22.43], [-14.29, 2.75, 23.41], [-14.3, -0.02, 24.42], [-14.24, 2.73, 26.29], [-14.26, -0.04, 27.37], [-11.82, 1.24, 28.35], [-9.53, -0.0, 7.11], [-7.15, 1.37, 7.76], [-9.53, 2.75, 8.85], [-7.14, 1.37, 10.73], [-9.53, 2.75, 11.74], [-9.53, 0.0, 12.71], [-9.53, 2.75, 14.65], [-9.53, 0.0, 15.63], [-7.15, 1.38, 16.6], [-9.53, 0.0, 18.54], [-7.15, 1.38, 19.52], [-9.53, 2.75, 20.49], [-7.15, 1.38, 22.43], [-9.53, 2.75, 23.41], [-9.52, -0.09, 24.4], [-9.44, 2.4, 26.34], [-9.54, -0.26, 27.31], [-7.16, 0.83, 28.42], [-11.91, 4.13, 7.11], [-9.53, 5.5, 7.76], [-11.91, -1.38, 8.85], [-9.53, 5.5, 10.73], [-11.91, -1.38, 11.74], [-11.91, 4.13, 12.71], [-11.91, -1.38, 14.65], [-11.91, 4.13, 15.63], [-9.53, 5.5, 16.6], [-11.91, 4.13, 18.54], [-9.53, 5.5, 19.52], [-11.91, -1.38, 20.49], [-9.53, 5.5, 22.43], [-11.91, -1.38, 23.41], [-11.91, 4.11, 24.46], [-12.04, -1.39, 26.27], [-12.01, 4.05, 27.49], [-9.53, 5.26, 27.07], [-4.76, -0.0, 7.11], [-2.38, 1.37, 7.76], [-4.76, 2.75, 8.85], [-2.38, 1.37, 10.73], [-4.76, 2.75, 11.74], [-4.76, 0.0, 12.71], [-4.76, 2.75, 14.65], [-4.76, 0.0, 15.63], [-2.38, 1.38, 16.6], [-4.76, 0.0, 18.54], [-2.38, 1.38, 19.52], [-4.76, 2.75, 20.49], [-2.38, 1.38, 22.43], [-4.76, 2.75, 23.41], [-4.78, 0.08, 24.4], [-4.67, 2.91, 26.37], [-4.62, 0.18, 27.33], [-2.44, 1.83, 28.47], [-7.14, 4.13, 7.11], [-4.76, 5.5, 7.76], [-7.14, -1.38, 8.85], [-4.76, 5.5, 10.73], [-7.15, -1.38, 11.74], [-7.15, 4.13, 12.71], [-7.15, -1.38, 14.65], [-7.15, 4.13, 15.63], [-4.76, 5.5, 16.6], [-7.15, 4.13, 18.54], [-4.76, 5.5, 19.52], [-7.15, -1.38, 20.49], [-4.76, 5.5, 22.43], [-7.15, -1.38, 23.41], [-7.16, 4.07, 24.49], [-6.86, -1.54, 26.41], [-7.14, 3.86, 27.52], [-2.65, 6.92, 28.76], [-16.67, 4.13, 7.11], [-14.29, -2.75, 7.76], [-16.67, -1.38, 8.85], [-14.29, -2.75, 10.73], [0.0, 2.75, 11.74], [0.0, 0.0, 12.71], [0.0, 2.75, 14.65], [0.0, 0.0, 15.63], [-14.29, -2.75, 16.6], [0.0, 0.0, 18.54], [-14.29, -2.75, 19.52], [0.0, 2.75, 20.49], [-14.29, -2.75, 22.43], [0.0, 2.75, 23.41], [-16.67, -4.08, 24.41], [-16.66, -1.21, 26.31], [-0.22, 0.21, 27.42], [-14.46, -2.84, 28.43], [-2.38, 4.13, 7.11], [-0.0, 5.5, 7.76], [-2.38, 6.87, 8.85], [-16.67, 1.37, 10.73], [-2.38, 6.88, 11.74], [-2.38, 4.13, 12.71], [-2.38, 6.88, 14.65], [-2.38, 4.13, 15.63], [0.0, 5.5, 16.6], [-2.38, 4.13, 18.54], [0.0, 5.5, 19.52], [-2.38, 6.88, 20.49], [0.0, 5.5, 22.43], [-2.38, 6.88, 23.41], [-2.36, 4.14, 24.42], [-2.41, 7.01, 26.07], [-2.21, 4.41, 27.35], [-16.26, 1.8, 28.39], [-4.06, 3.7, 50.52], [-2.15, 2.52, 50.37], [-2.65, 0.6, 49.26], [-3.45, 6.06, 48.74], [-1.84, 3.7, 48.34], [-4.47, 2.14, 47.64], [-1.05, 6.63, 46.82], [-3.79, 4.69, 46.11], [-1.72, 4.11, 46.1], [-2.35, 1.73, 45.37], [-3.11, 7.29, 44.57], [-1.53, 4.83, 43.97], [-4.12, 3.4, 43.37], [-0.71, 7.93, 42.57], [-3.44, 5.98, 41.82], [-1.36, 5.46, 41.82], [-2.01, 2.99, 41.06], [-2.77, 0.3, 40.26], [-1.19, 6.1, 39.66], [-3.78, 4.67, 39.06], [-0.37, 0.95, 38.26], [-3.1, 7.25, 37.51], [-1.02, 6.73, 37.51], [-1.67, 4.26, 36.76], [-2.43, 1.57, 35.95], [-0.85, 7.36, 35.35], [-3.42, 5.87, 34.84], [-4.33, 3.14, 33.95], [-2.73, 0.25, 33.2], [-0.57, 0.03, 33.23], [-1.43, 5.18, 32.58], [-2.25, 2.54, 31.21], [-0.5, 0.09, 30.9], [-3.18, 6.78, 31.07], [-4.24, 4.38, 29.98], [-8.23, 4.73, 50.52], [-6.32, 3.55, 50.37], [-6.82, 1.63, 49.26], [-7.62, -1.16, 48.74], [-6.01, 4.73, 48.34], [-8.63, 3.17, 47.64], [-5.22, -0.59, 46.82], [-7.96, 5.72, 46.11], [-5.89, 5.15, 46.1], [-6.52, 2.76, 45.37], [-7.28, 0.07, 44.57], [-5.7, 5.86, 43.97], [-8.29, 4.43, 43.37], [-4.88, 0.71, 42.57], [-7.61, -1.24, 41.82], [-5.53, 6.49, 41.82], [-6.18, 4.03, 41.06], [-6.94, 1.34, 40.26], [-5.36, -1.12, 39.66], [-7.95, 5.7, 39.06], [-4.53, 1.98, 38.26], [-7.27, 0.03, 37.51], [-5.19, -0.49, 37.51], [-5.84, 5.29, 36.76], [-6.6, 2.6, 35.95], [-5.02, 0.14, 35.35], [-7.62, -1.3, 34.84], [-8.41, 4.22, 33.95], [-6.93, 1.36, 33.17], [-4.83, 0.81, 33.19], [-5.55, 6.49, 32.73], [-6.32, 3.85, 31.81], [-4.75, 0.96, 30.84], [-7.34, -0.09, 30.8], [-7.96, 5.57, 30.15], [-12.4, -2.49, 50.52], [-10.49, 4.58, 50.37], [-10.98, 2.66, 49.26], [-11.79, -0.13, 48.74], [-10.17, -2.49, 48.34], [-12.8, 4.2, 47.64], [-9.39, 0.44, 46.82], [-12.13, -1.5, 46.11], [-10.06, -2.07, 46.1], [-10.69, 3.79, 45.37], [-11.45, 1.1, 44.57], [-9.87, -1.36, 43.97], [-12.46, -2.79, 43.37], [-9.04, 1.74, 42.57], [-11.78, -0.21, 41.82], [-9.7, -0.73, 41.82], [-10.35, 5.06, 41.06], [-11.11, 2.37, 40.26], [-9.53, -0.09, 39.66], [-12.12, -1.52, 39.06], [-8.7, 3.01, 38.26], [-11.44, 1.06, 37.51], [-9.36, 0.54, 37.51], [-10.01, -1.93, 36.76], [-10.76, 3.63, 35.95], [-9.18, 1.18, 35.35], [-11.82, -0.28, 34.79], [-12.48, -3.05, 33.91], [-11.13, 2.33, 33.21], [-9.04, 1.82, 33.17], [-9.66, -0.64, 32.64], [-10.36, 4.88, 31.72], [-8.98, 2.33, 30.85], [-11.53, 0.87, 30.83], [-11.8, -1.74, 29.88], [-16.57, -1.46, 50.52], [-14.65, -2.64, 50.37], [-15.15, 3.69, 49.26], [-15.96, 0.9, 48.74], [-14.34, -1.46, 48.34], [-0.3, 1.11, 47.64], [-13.56, 1.47, 46.82], [-16.3, -0.47, 46.11], [-14.23, -1.04, 46.1], [-14.86, -3.43, 45.37], [-15.62, 2.13, 44.57], [-14.04, -0.33, 43.97], [-16.63, -1.76, 43.37], [-13.21, 2.78, 42.57], [-15.95, 0.82, 41.82], [-13.87, 0.31, 41.82], [-14.52, -2.16, 41.06], [-15.27, 3.4, 40.26], [-13.7, 0.94, 39.66], [-16.28, -0.49, 39.06], [-12.87, 4.04, 38.26], [-15.61, 2.09, 37.51], [-13.52, 1.57, 37.51], [-14.18, -0.9, 36.76], [-14.93, -3.59, 35.95], [-13.35, 2.21, 35.35], [-15.96, 0.72, 34.77], [0.0, 2.06, 34.09], [-15.29, 3.24, 33.17], [-13.16, 3.06, 33.18], [-13.85, 0.16, 32.46], [-14.53, -2.49, 31.19], [-13.04, 3.29, 30.83], [-15.77, 1.71, 30.86], [-16.47, -0.81, 29.92]], "largest_force_eV_per_A": 0.034}, "notes_on_the_results": {"warnings": ["r²SCAN all but closes Mg₂Sn's gap, so its edges are less sure.", "The joined cell has rearranged, moving an atom of Mg in Mg₂Sn by 2.6 Å, and another search could end elsewhere."]}, "run_times": ["structure search with the learned potential PET-MAD and D3 (266 atoms): 525 s on 16 vCPUs (AMD EPYC).", "r²SCAN+rVV10 potentials and edges of a bulk crystal in our DFT code, 2 runs (3 to 7 atoms): 4 to 5 s each on 16 vCPUs (AMD EPYC).", "HSE06 band edges of a bulk crystal in our DFT code, 2 runs (3 to 7 atoms): 6 s each on 16 vCPUs (AMD EPYC).", "r²SCAN+rVV10 relaxation of a slab in our DFT code (266 atoms): 634 s on 60 vCPUs (AMD EPYC).", "r²SCAN+rVV10 single point of a slab in our DFT code, 2 runs (266 atoms): 477 to 925 s each on 60 vCPUs (AMD EPYC).", "r²SCAN+rVV10 relaxation of a slab in our DFT code, 4 runs (126 to 266 atoms): 124 to 2,112 s each on 16 vCPUs (AMD EPYC, Intel Xeon).", "r²SCAN+rVV10 single point of a slab in our DFT code, 3 runs (126 to 140 atoms): 173 to 320 s each on 16 vCPUs (Intel Xeon).", "r²SCAN+rVV10 relaxation of a slab in our DFT code, with no result as it stopped with an error, 2 runs: 680 to 724 s each on 16 vCPUs (Intel Xeon)."]}